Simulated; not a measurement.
{"series": "Adsorption of H on NHx-ended nitrides", "what_changes": "the nitride", "about": "These values are gathered from the members' own records, and the series may have further members that aren't given here. A pair of members is compared in the methods that have both. The methods disagree on it if two put it in opposite orders, each by more than any stated margin, and it's otherwise too close to tell if one is within that margin. Signs are counted likewise. A percentage is null where the mean size is within the margin. Agreement between methods doesn't show that they're right.", "quantities": [{"quantity": "adsorption energy, in eV", "methods_and_checks": ["Plane-wave PAW DFT, with one adsorbate in a periodic slab's cell. A learned potential proposed the poses, r²SCAN+rVV10 relaxed the best, and the other functionals took its lowest structure, which they relaxed again on metals and left as it was elsewhere, so another form may be lower in them. Each value is for the lowest structure found in which the adsorbate stays whole, counted from the clean slab and the free adsorbate, and is negative for binding. A member that reacted in every start, or in effect in its lowest structure, is missing. Reactions weren't searched for and no barrier was calculated, so a member with no remark on a lower product may be only metastable too. Members can also differ in their cell, as each one's coverage shows, and unlike surfaces in their slab's thickness and in how fully they're ended."], "members": [{"member": "AlN(0001), with NH₂ on three in four of the top Al atoms and NH₃ on the rest", "note": "1.0 per nm²; H bonded to the surface's N at 1.04 Å; on a denser k-mesh than usual; this state may have a partly filled band, so its energy may depend more than usual on the coverage; its class is unchecked against measurements; its own record has a doubt", "rev-vdW-DF2": -1.19, "RPBE-D3": -0.99}, {"member": "β-Si₃N₄(0001) with 6.0 NH₂ and 6.0 NH per nm²", "note": "0.7 per nm²; H bonded to the surface's N at 1.03 Å; on a denser k-mesh than usual; this state may have a partly filled band, so its energy may depend more than usual on the coverage; its class is unchecked against measurements; its own record has a doubt", "r²SCAN+rVV10": -0.26, "rev-vdW-DF2": -0.49, "RPBE-D3": -0.2}, {"member": "TiN(111), with a full layer of NH in the places of the next N", "note": "1.1 per nm²; H bonded to the surface's N at 1.02 Å; its class is unchecked against measurements", "r²SCAN+rVV10": -2.1, "rev-vdW-DF2": -2.25, "vdW-DF2": -2.01, "RPBE": -1.98}, {"member": "GaN(0001), with NH₂ on three in four of the top Ga atoms and NH₃ on the rest", "note": "1.0 per nm²; H bonded to the surface's N at 1.05 Å; on a denser k-mesh than usual; this state may have a partly filled band, so its energy may depend more than usual on the coverage; its class is unchecked against measurements; its own record has a doubt", "r²SCAN+rVV10": -1.12, "rev-vdW-DF2": -1.47, "RPBE-D3": -1.29}, {"member": "θ-TaN(0001), with a full layer of NH in the places of the next N", "note": "1.1 per nm²; H bonded to the surface's Ta at 1.76 Å, reaching below the outermost atoms; its class is unchecked against measurements", "r²SCAN+rVV10": -2.46, "rev-vdW-DF2": -2.4, "vdW-DF2": -2.36, "RPBE": -2.11}]}]}